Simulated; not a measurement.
{"material": "Fm-3m Ag(111) on P2₁2₁2₁ As₂O₅(101)", "family": "metals on semiconductors and insulators", "design": {"substrate": "As2O5", "film": "Ag", "fit": 1}, "method": "One abrupt interface between two stoichiometric slabs in vacuum, at 0 K, with the film strained to the substrate. Indices are on the axes of each space group's standard setting. Each crystal was relaxed beforehand in r²SCAN+rVV10 in VASP. The learned potential PET-MAD ranked its faces and endings, and with D3 chose the arrangement, and but for magnetic metals and some other magnets set the film's thinning and inner displacements and each slab's far face, which DFT holds as they are. r²SCAN+rVV10 in our DFT code (PAW, 480 eV, dipole correction) relaxed up to 6 Å on each side of the interface, and the same atoms of each slab alone, for up to three pairs of endings. The values are those of the pair with the highest work of separation less the cost of its two cuts, which is the potential's less what the bare slabs gain in DFT. Band edges are those of the unstrained bulk crystals in HSE06, plus any spin–orbit shift from r²SCAN in VASP, lined up by the atoms' potentials in each slab's middle, and followed to the interface along any field there.", "check_against_measurements": {"summary": "The barriers were compared with published measurements on 249 pairs, whatever face was measured and with a pair's two barriers related by its measured gap, and were 0.45 eV off for electrons and 0.53 for holes (root mean square), with the largest misses on wide gaps. Their differences between two substrates under one metal beat predicting none, though for electrons only narrowly without the gaps of over 5 eV, but those between two metals on one substrate didn't: they were 0.44 eV off against 0.38, though 70% of those measured at 0.2 eV or more had the right sign. The works were compared with those of 62 pairs, mostly from liquid drops on ceramics or glass and then raised by 28% (the median by which the solid metals' calculated surface energies exceed their liquids' measured surface tensions), and were 0.76 J/m² too high on average, most of all on nitrides, SiC and diamond, and their differences were worse than predicting none (1.04 against 0.54 J/m²). The dipole is unchecked. Where two metals' barriers were calculated to differ by 0.65 eV or more, the measured difference was typically a third of that, so a ranking of metals is the calculation's, and may not hold in real contacts. The 25 electron barriers that were calculated at 0.6 eV or less, with 1.5 eV or more for holes, were 0.5 eV too low on average. About a fifth of the library was added after this comparison: most of its magnets, ordered alloys and semimetals, every crystal of over 24 atoms, and those with Pr, Nd or a noble gas. Eleven electron barriers with those metals, seven of them Cr's, were then 0.77 eV off, or 0.43 without Cr on BN, which was 2.2 eV too low. Three more were stopped unfinished.", "properties": {"electron barrier": {"bar": "missed, with an error in a change of substrate of 0.63 eV, against a bar of 0.40 and 1.31 for predicting no change", "least_change_taken_as_resolved": "0.65 eV"}, "hole barrier": {"bar": "missed, with an error in a change of substrate of 0.80 eV, against a bar of 0.40 and 1.71 for predicting no change", "least_change_taken_as_resolved": "0.8 eV"}}, "failed": {"a barrier's change between two metals on one substrate": "an error of 0.44 eV, against a bar of 0.40 and 0.38 for predicting no change", "work of separation": "an error in a change of 1.04 J/m², against a bar of 0.45 and 0.54 for predicting no change"}}, "warnings": ["Only those faces of As₂O₅ that have small cells were tried, so it may have one of lower energy.", "Nothing tests how far the two crystals would react in time, or whether this interface could be grown. Other faces, endings or oxygen contents can give very different values."], "caution": "Some of these results are doubtful; see the notes after them.", "substrate": {"formula": "As2O5", "space_group": "P2_12_12_1", "lattice_lengths_A": [4.635, 8.477, 8.655], "face": "(101)", "cells_in_the_ending": 1, "outer_planes_before_relaxing": "As, O₃ at 0.6 Å, AsO₄ at 1.2 Å, AsO₂ at 1.5 Å (the cut goes through a plane of As₂, and leaves it partly filled, with As)", "on_the_relaxed_bare_face": "each element's outermost atom lies at a depth of 0.0 Å for As and 0.3 Å for O", "hse06_gap_eV": 3.79, "r2scan_rvv10_gap_without_spin_orbit_coupling_eV": 2.52, "spin_orbit_coupling_included": true, "bare_ionisation_energy_eV": 9.19, "bare_electron_affinity_eV": 5.4}, "film": {"formula": "Ag", "space_group": "Fm-3m", "lattice_lengths_A": [4.083, 4.083, 4.083], "face": "(111)", "cells_in_the_ending": 1, "outer_planes_before_relaxing": "Ag, Ag at 2.4 Å", "note": "The lattice lengths are the unstrained crystal's, and the bare levels the strained film's.", "bare_work_function_eV": 4.54}, "fit": "12 cells of Ag(111) on 1 of As₂O₅(101), with [01-1] along [010], in 83.2 Å² and 200 atoms; the film is strained by −1.8% and −2.1% in the plane and +1.8% along its normal", "values": {"electron_barrier_eV": 0.38, "hole_barrier_eV": 3.41, "work_of_separation_J_per_m2": 1.04, "shortest_distance_across_A": 2.26, "interface_dipole_eV": -1.24}, "standard_errors": {"electron_barrier_eV": 0.2, "hole_barrier_eV": 0.2, "interface_dipole_eV": 0.2}, "definitions": {"electron_barrier_eV": "The substrate's conduction edge less the Fermi level.", "hole_barrier_eV": "The Fermi level less the substrate's valence edge.", "work_of_separation_J_per_m2": "The energy to part the interface into two relaxed slabs, with the film still strained.", "shortest_distance_across_A": "The shortest distance between an atom of the substrate and one of the film.", "interface_dipole_eV": "How far joining raises the film's levels against the substrate's, from where a common vacuum level puts them.", "standard_errors": "Rough allowances for tied endings, a field in a slab, charge in r²SCAN's bands or a semimetal's gap on the k-mesh. They aren't statistical, and leave out the method's own error."}, "search": ["the learned potential PET-MAD, with D3's dispersion, relaxed 32 placings, and has a work of separation of 1.15 J/m² for this one", "As₂O₅ ends, before relaxing and in one cell of its face, in As, O₃ at 0.6 Å, AsO₄ at 1.2 Å, AsO₂ at 1.5 Å (the cut goes through a plane of As₂, and leaves it partly filled, with As)"], "other_endings": [], "bonding": "shortest distance across 2.26 Å (Ag–O, the film's atom first); contacts within 1.17 times their covalent radii and 0.7 Å of both atoms' shortest: Ag–O 6.0 per nm² at 2.26–2.46 Å, Ag–As 2.4 per nm² at 2.45–3.03 Å", "structure": {"cell_A": [[8.477, 0.0, 0.0], [0.0, 9.818, 0.0], [0.0, 0.0, 46.08]], "symbols": "As O O O O O As O O O O As O As As O As O O O O As O O O O O As As O O O O O As O O O O As O As As O As O O O O As O O O O O As As O O O O O As O O O O As O As As O As O O O O As O O O O O As As O O O O O As O O O O As O As As O As O O O O As O O O O O As As O O O O O As O O O O As O As As O As O O O O As O O O O O As Ag Ag Ag Ag Ag Ag Ag Ag Ag Ag Ag Ag Ag Ag Ag Ag Ag Ag Ag Ag Ag Ag Ag Ag Ag Ag Ag Ag Ag Ag Ag Ag Ag Ag Ag Ag Ag Ag Ag Ag Ag Ag Ag Ag Ag Ag Ag Ag Ag Ag Ag Ag Ag Ag Ag Ag Ag Ag Ag Ag", "substrate_atoms": 140, "positions_from_the_learned_potential_A": [[1.4, 9.42, 7.11], [1.81, 1.32, 7.42], [5.27, 8.39, 7.45], [7.64, 3.14, 7.53], [4.23, 0.94, 8.19], [8.44, 9.27, 8.19], [2.94, 2.11, 8.54], [2.53, 8.62, 8.24], [1.9, 3.56, 8.45], [6.39, 6.06, 8.51], [4.96, 5.98, 8.62], [4.22, 9.03, 8.47], [4.34, 3.25, 8.57], [0.16, 3.44, 8.74], [4.6, 4.56, 9.63], [0.06, 4.98, 9.52], [8.23, 8.95, 9.85], [0.11, 2.15, 9.92], [2.72, 1.59, 10.15], [6.1, 4.34, 10.36], [6.62, 9.4, 10.09], [7.14, 5.91, 10.21], [4.17, 8.7, 10.17], [8.4, 7.29, 10.17], [3.31, 4.87, 10.63], [0.94, 9.67, 10.79], [5.85, 6.9, 10.96], [1.25, 1.68, 11.22], [5.54, 8.61, 11.38], [1.54, 3.38, 11.76], [5.13, 0.58, 11.8], [7.61, 5.35, 11.87], [4.19, 2.95, 12.2], [8.26, 1.6, 12.29], [2.94, 4.28, 12.42], [2.31, 0.93, 12.53], [1.9, 5.79, 12.48], [6.92, 8.71, 12.54], [4.27, 8.07, 12.59], [3.96, 1.35, 12.72], [4.42, 5.24, 12.96], [0.28, 5.74, 13.0], [4.52, 6.77, 13.68], [0.18, 7.27, 13.71], [8.2, 1.34, 13.95], [0.04, 4.42, 14.05], [2.68, 3.81, 14.14], [6.15, 6.72, 14.18], [6.56, 1.79, 14.19], [7.19, 8.24, 14.26], [4.06, 1.1, 14.39], [8.44, 9.55, 14.48], [3.31, 7.1, 14.8], [0.92, 2.1, 14.85], [5.79, 9.14, 14.93], [1.29, 3.87, 15.26], [5.53, 1.02, 15.5], [1.56, 5.55, 15.83], [5.16, 2.78, 15.91], [7.55, 7.6, 15.96], [4.2, 5.15, 16.29], [8.29, 3.78, 16.37], [2.95, 6.46, 16.5], [2.33, 3.09, 16.57], [1.91, 7.98, 16.58], [6.92, 1.07, 16.63], [4.28, 0.47, 16.71], [3.96, 3.54, 16.81], [4.42, 7.43, 17.05], [0.28, 7.93, 17.09], [4.52, 8.96, 17.76], [0.18, 9.46, 17.8], [8.2, 3.53, 18.04], [0.04, 6.6, 18.14], [2.68, 6.0, 18.22], [6.15, 8.91, 18.26], [6.56, 3.98, 18.28], [7.19, 0.61, 18.35], [4.06, 3.29, 18.48], [8.44, 1.92, 18.56], [3.31, 9.29, 18.89], [0.92, 4.29, 18.94], [5.79, 1.51, 19.02], [1.29, 6.05, 19.35], [5.53, 3.2, 19.58], [1.56, 7.74, 19.92], [5.16, 4.97, 19.99], [7.55, 9.79, 20.04], [4.2, 7.33, 20.37], [8.29, 5.97, 20.46], [2.95, 8.65, 20.59], [2.33, 5.28, 20.66], [1.91, 0.35, 20.67], [6.92, 3.26, 20.71], [4.28, 2.65, 20.8], [3.96, 5.72, 20.9], [4.42, 9.62, 21.13], [0.28, 0.3, 21.17], [4.52, 1.33, 21.85], [0.18, 1.83, 21.89], [8.2, 5.71, 22.1], [0.03, 8.82, 22.25], [2.69, 8.14, 22.3], [6.16, 1.28, 22.35], [6.54, 6.11, 22.28], [7.2, 2.78, 22.42], [4.01, 5.44, 22.57], [8.44, 4.12, 22.64], [3.41, 1.69, 23.07], [0.84, 6.51, 23.07], [5.79, 3.67, 23.13], [1.32, 8.27, 23.41], [5.51, 5.35, 23.56], [1.63, 0.11, 23.95], [5.23, 7.12, 24.04], [7.58, 2.22, 24.18], [4.32, 9.5, 24.38], [8.4, 8.25, 24.66], [2.99, 0.97, 24.79], [2.36, 7.45, 24.72], [1.9, 2.45, 24.93], [7.02, 5.49, 24.64], [4.39, 4.89, 24.97], [3.98, 7.91, 24.82], [4.48, 2.01, 25.36], [0.26, 2.27, 25.4], [4.59, 3.54, 26.01], [0.25, 3.88, 26.19], [8.37, 7.91, 26.29], [8.3, 1.17, 26.54], [2.75, 0.34, 26.37], [6.29, 3.49, 26.42], [6.68, 8.33, 26.44], [7.33, 4.93, 26.19], [4.12, 7.54, 26.51], [0.05, 6.21, 26.67], [3.76, 3.85, 27.42], [0.73, 8.5, 27.6], [6.09, 5.76, 27.27], [5.57, 7.45, 27.48], [2.27, 1.44, 38.97], [3.68, 0.61, 36.57], [2.27, 9.62, 34.18], [2.28, 1.3, 30.98], [3.74, 0.7, 28.33], [2.27, 6.35, 38.97], [3.68, 5.52, 36.57], [2.27, 4.71, 34.18], [2.26, 6.35, 31.78], [3.66, 5.65, 29.45], [0.86, 8.8, 38.97], [2.27, 7.98, 36.57], [0.86, 7.16, 34.18], [0.87, 8.83, 31.87], [2.29, 8.23, 29.48], [7.92, 1.44, 38.97], [0.86, 0.61, 36.57], [7.92, 9.62, 34.18], [7.99, 1.42, 31.74], [0.88, 0.85, 28.52], [0.86, 3.89, 38.97], [2.27, 3.07, 36.57], [0.86, 2.25, 34.18], [0.9, 3.84, 31.73], [2.22, 3.24, 29.05], [7.92, 6.35, 38.97], [0.86, 5.52, 36.57], [7.92, 4.71, 34.18], [7.93, 6.34, 31.85], [0.85, 5.66, 29.4], [6.51, 8.8, 38.97], [7.92, 7.98, 36.57], [6.51, 7.16, 34.18], [6.53, 8.84, 31.9], [7.93, 8.13, 29.61], [5.09, 1.44, 38.97], [6.51, 0.61, 36.57], [5.09, 9.62, 34.18], [5.04, 1.41, 31.72], [6.51, 0.74, 29.37], [6.51, 3.89, 38.97], [7.92, 3.07, 36.57], [6.51, 2.25, 34.18], [6.5, 3.83, 31.82], [7.95, 3.11, 29.41], [5.09, 6.35, 38.97], [6.51, 5.52, 36.57], [5.09, 4.71, 34.18], [5.08, 6.33, 31.86], [6.53, 5.51, 29.63], [3.68, 8.8, 38.97], [5.09, 7.98, 36.57], [3.68, 7.16, 34.18], [3.64, 8.84, 31.91], [5.04, 8.22, 29.71], [3.68, 3.89, 38.97], [5.09, 3.07, 36.57], [3.68, 2.25, 34.18], [3.64, 3.83, 31.76], [5.05, 3.07, 29.4]], "relaxed_positions_A": [[1.4, 9.42, 7.11], [1.81, 1.32, 7.42], [5.27, 8.39, 7.45], [7.64, 3.14, 7.53], [4.23, 0.94, 8.19], [8.44, 9.27, 8.19], [2.94, 2.11, 8.54], [2.53, 8.62, 8.24], [1.9, 3.56, 8.45], [6.39, 6.06, 8.51], [4.96, 5.98, 8.62], [4.22, 9.03, 8.47], [4.34, 3.25, 8.57], [0.16, 3.44, 8.74], [4.6, 4.56, 9.63], [0.06, 4.98, 9.52], [8.23, 8.95, 9.85], [0.11, 2.15, 9.92], [2.72, 1.59, 10.15], [6.1, 4.34, 10.36], [6.62, 9.4, 10.09], [7.14, 5.91, 10.21], [4.17, 8.7, 10.17], [8.4, 7.29, 10.17], [3.31, 4.87, 10.63], [0.94, 9.67, 10.79], [5.85, 6.9, 10.96], [1.25, 1.68, 11.22], [5.54, 8.61, 11.38], [1.54, 3.38, 11.76], [5.13, 0.58, 11.8], [7.61, 5.35, 11.87], [4.19, 2.95, 12.2], [8.26, 1.6, 12.29], [2.94, 4.28, 12.42], [2.31, 0.93, 12.53], [1.9, 5.79, 12.48], [6.92, 8.71, 12.54], [4.27, 8.07, 12.59], [3.96, 1.35, 12.72], [4.42, 5.24, 12.96], [0.28, 5.74, 13.0], [4.52, 6.77, 13.68], [0.18, 7.27, 13.71], [8.2, 1.34, 13.95], [0.04, 4.42, 14.05], [2.68, 3.81, 14.14], [6.15, 6.72, 14.18], [6.56, 1.79, 14.19], [7.19, 8.24, 14.26], [4.06, 1.1, 14.39], [8.44, 9.55, 14.48], [3.31, 7.1, 14.8], [0.92, 2.1, 14.85], [5.79, 9.14, 14.93], [1.29, 3.87, 15.26], [5.53, 1.02, 15.5], [1.56, 5.55, 15.83], [5.16, 2.78, 15.91], [7.55, 7.6, 15.96], [4.2, 5.15, 16.29], [8.29, 3.78, 16.37], [2.95, 6.46, 16.5], [2.33, 3.09, 16.57], [1.91, 7.98, 16.58], [6.92, 1.07, 16.63], [4.28, 0.47, 16.71], [3.96, 3.54, 16.81], [4.42, 7.43, 17.05], [0.28, 7.93, 17.09], [4.52, 8.96, 17.76], [0.18, 9.46, 17.8], [8.2, 3.53, 18.04], [0.04, 6.6, 18.14], [2.68, 6.0, 18.22], [6.15, 8.91, 18.26], [6.56, 3.98, 18.28], [7.19, 0.61, 18.35], [4.06, 3.29, 18.48], [8.44, 1.92, 18.56], [3.31, 9.29, 18.89], [0.92, 4.29, 18.94], [5.79, 1.51, 19.02], [1.29, 6.05, 19.35], [5.53, 3.2, 19.58], [1.56, 7.74, 19.92], [5.16, 4.97, 19.99], [7.55, 9.79, 20.04], [4.2, 7.33, 20.37], [8.29, 5.97, 20.46], [2.95, 8.65, 20.59], [2.33, 5.28, 20.66], [1.91, 0.35, 20.67], [6.92, 3.26, 20.71], [4.28, 2.65, 20.8], [3.96, 5.72, 20.9], [4.42, 9.62, 21.13], [0.28, 0.3, 21.17], [4.52, 1.33, 21.85], [0.18, 1.83, 21.89], [8.18, 5.72, 22.11], [0.03, 8.81, 22.24], [2.68, 8.13, 22.28], [6.16, 1.28, 22.34], [6.53, 6.11, 22.27], [7.21, 2.78, 22.43], [4.02, 5.44, 22.56], [8.44, 4.12, 22.62], [3.38, 1.68, 23.02], [0.84, 6.5, 23.05], [5.79, 3.68, 23.1], [1.31, 8.27, 23.42], [5.51, 5.35, 23.58], [1.63, 0.11, 23.94], [5.22, 7.12, 24.02], [7.58, 2.22, 24.16], [4.32, 9.5, 24.33], [8.4, 8.22, 24.65], [3.01, 0.98, 24.77], [2.38, 7.45, 24.69], [1.89, 2.45, 24.88], [7.02, 5.47, 24.62], [4.4, 4.88, 24.96], [4.0, 7.93, 24.83], [4.5, 2.03, 25.24], [0.26, 2.27, 25.39], [4.58, 3.52, 26.0], [0.25, 3.88, 26.15], [8.39, 7.91, 26.3], [8.33, 1.14, 26.5], [2.8, 0.37, 26.34], [6.29, 3.47, 26.38], [6.69, 8.31, 26.44], [7.33, 4.93, 26.19], [4.14, 7.58, 26.51], [0.05, 6.21, 26.65], [3.71, 3.76, 27.38], [0.79, 8.52, 27.56], [6.08, 5.75, 27.24], [5.58, 7.46, 27.52], [2.23, 1.4, 39.04], [3.65, 0.58, 36.64], [2.23, 9.58, 34.25], [2.25, 1.29, 31.02], [3.68, 0.71, 28.39], [2.23, 6.31, 39.04], [3.65, 5.49, 36.64], [2.23, 4.67, 34.25], [2.23, 6.35, 31.84], [3.63, 5.68, 29.5], [0.82, 8.77, 39.04], [2.23, 7.94, 36.64], [0.82, 7.13, 34.25], [0.84, 8.83, 31.92], [2.25, 8.23, 29.52], [7.88, 1.4, 39.04], [0.82, 0.58, 36.64], [7.88, 9.58, 34.25], [7.96, 1.41, 31.8], [0.79, 0.86, 28.57], [0.82, 3.86, 39.04], [2.23, 3.03, 36.64], [0.82, 2.22, 34.25], [0.88, 3.83, 31.79], [2.18, 3.26, 29.15], [7.88, 6.31, 39.04], [0.82, 5.49, 36.64], [7.88, 4.67, 34.25], [7.9, 6.33, 31.9], [0.81, 5.67, 29.45], [6.47, 8.77, 39.04], [7.88, 7.94, 36.64], [6.47, 7.13, 34.25], [6.5, 8.82, 31.96], [7.88, 8.14, 29.64], [5.06, 1.4, 39.04], [6.47, 0.58, 36.64], [5.06, 9.58, 34.25], [5.0, 1.4, 31.8], [6.45, 0.74, 29.44], [6.47, 3.86, 39.04], [7.88, 3.03, 36.64], [6.47, 2.22, 34.25], [6.46, 3.82, 31.89], [7.89, 3.13, 29.47], [5.06, 6.31, 39.04], [6.47, 5.49, 36.64], [5.06, 4.67, 34.25], [5.04, 6.32, 31.92], [6.49, 5.52, 29.67], [3.65, 8.77, 39.04], [5.06, 7.94, 36.64], [3.65, 7.13, 34.25], [3.59, 8.83, 31.97], [4.99, 8.25, 29.76], [3.65, 3.86, 39.04], [5.06, 3.03, 36.64], [3.65, 2.22, 34.25], [3.61, 3.82, 31.82], [5.01, 3.09, 29.48]], "largest_force_eV_per_A": 0.098}, "notes_on_the_results": {"known_limit": "Against measurements of liquid metals on crystals with a gap, this method's works of separation did worse than predicting no change. They are those of ideal, clean faces, and can be many times the measured ones, above all on diamond, SiC and nitrides. ", "warnings": ["As₂O₅'s bare levels, and so the dipole, are those of its partly filled plane, and may be far from a real surface's. So may the line-up, where the crystals hardly bond.", "The Fermi level has reached r²SCAN's own conduction band, whose carriers hold it back, so the barriers are less sure. The edges are read just behind the relaxed atoms."]}, "run_times": ["structure search with the learned potential PET-MAD and D3 (200 atoms): 796 s on 16 vCPUs (AMD EPYC).", "r²SCAN+rVV10 potentials and edges of a bulk crystal in our DFT code (28 atoms): 23 s on 16 vCPUs (Intel Xeon).", "HSE06 band edges of a bulk crystal in our DFT code (28 atoms): 14 s on 60 vCPUs (AMD EPYC).", "r²SCAN+rVV10 relaxation of a slab in our DFT code, 3 runs (60 to 200 atoms): 89 to 983 s each on 16 vCPUs (Intel Xeon).", "r²SCAN+rVV10 single point of a slab in our DFT code (200 atoms): 277 s on 60 vCPUs (Intel Xeon).", "r²SCAN+rVV10 single point of a slab in our DFT code, 2 runs (60 to 140 atoms): 86 to 234 s each on 16 vCPUs (Intel Xeon)."]}